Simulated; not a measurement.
{"material": "Pnma P₂O₅(100) on P3₂21 SiO₂(01-11)", "family": "junctions of semiconductors and insulators", "design": {"substrate": "SiO2", "film": "P2O5", "fit": 1}, "method": "One abrupt interface between two stoichiometric slabs in vacuum, at 0 K, with the film strained to the substrate. Indices are on the axes of each space group's standard setting. Each crystal was relaxed beforehand in r²SCAN+rVV10 in VASP. The learned potential PET-MAD ranked its faces and endings, and with D3 chose the arrangement, and but for magnetic metals and some other magnets set the film's thinning and inner displacements and each slab's far face, which DFT holds as they are. r²SCAN+rVV10 in our DFT code (PAW, 480 eV, dipole correction) relaxed up to 6 Å on each side of the interface, and the same atoms of each slab alone, for up to three pairs of endings. The values are those of the pair with the highest work of separation less the cost of its two cuts, which is the potential's less what the bare slabs gain in DFT. Band edges are those of the unstrained bulk crystals in HSE06, plus any spin–orbit shift from r²SCAN in VASP, lined up by the atoms' potentials in each slab's middle, and followed to the interface along any field there.", "check_against_measurements": {"summary": "The valence offsets were compared with published measurements on 103 pairs, whatever face was measured, and the conduction offsets on 40, many of them derived from measured gaps. They were 0.91 and 0.93 eV off (root mean square). Half of the valence offsets were within 0.38 eV, but 19 missed by over 1 eV, and the worst by 3.9 eV. Sorted afterwards, those with a face that is said to be made neutral by a partly filled plane, or with a warning of a field, did no better than predicting no change, and those with a gap of over 6 eV were about 1.2 eV off. The work and the dipole are unchecked. About a fifth of the library was added after this comparison: most of its magnets, ordered alloys and semimetals, every crystal of over 24 atoms, and those with Pr, Nd or a noble gas.", "properties": {"valence offset": {"bar": "missed, with a mean error in a change of 0.92 eV, against a bar of 0.35 and 1.76 for predicting no change", "least_change_taken_as_resolved": "0.95 eV"}, "conduction offset": {"bar": "missed, with a mean error in a change of 0.70 eV, against a bar of 0.35 and 1.42 for predicting no change", "least_change_taken_as_resolved": "0.95 eV"}}}, "warnings": ["Only those faces of P₂O₅ that have small cells were tried, so it may have one of lower energy.", "Nothing tests how far the two crystals would react in time, or whether this interface could be grown. Other faces, endings or oxygen contents can give very different values."], "caution": "Some of these results are doubtful; see the notes after them.", "substrate": {"formula": "SiO2", "space_group": "P3_221", "lattice_lengths_A": [4.874, 4.874, 5.383], "face": "(01-11)", "cells_in_the_ending": 1, "outer_planes_before_relaxing": "O, SiO at 0.9 Å, SiO₂ at 1.3 Å, SiO at 1.7 Å", "on_the_relaxed_bare_face": "each element's outermost atom lies at a depth of 0.0 Å for O and 0.9 Å for Si", "hse06_gap_eV": 7.86, "r2scan_rvv10_gap_without_spin_orbit_coupling_eV": 6.59, "spin_orbit_coupling_included": false, "bare_ionisation_energy_eV": 9.23, "bare_electron_affinity_eV": 1.36}, "film": {"formula": "P2O5", "space_group": "Pnma", "lattice_lengths_A": [9.046, 4.888, 7.095], "face": "(100)", "cells_in_the_ending": 1, "outer_planes_before_relaxing": "O, P at 1.4 Å, O₃ at 1.7 Å, PO at 2.6 Å", "on_the_relaxed_bare_face": "each element's outermost atom lies at a depth of 0.0 Å for O and 1.3 Å for P", "note": "The lattice lengths are the unstrained crystal's, and the bare levels the strained film's.", "hse06_gap_eV": 7.61, "r2scan_rvv10_gap_without_spin_orbit_coupling_eV": 6.35, "spin_orbit_coupling_included": false, "bare_ionisation_energy_eV": 10.8, "bare_electron_affinity_eV": 3.19}, "fit": "2 cells of P₂O₅(100) on 2 of SiO₂(01-11), with [010] along [2-1-10], in 66.7 Å² and 220 atoms; the film is strained by −0.3% and −3.6% in the plane and +1.1% along its normal", "values": {"valence_offset_eV": -0.89, "conduction_offset_eV": -1.14, "work_of_separation_J_per_m2": 0.55, "shortest_distance_across_A": 1.57, "interface_dipole_eV": 0.69, "alignment": "staggered (type II), with the lower conduction edge in P₂O₅ and the higher valence edge in SiO₂"}, "standard_errors": {}, "definitions": {"valence_offset_eV": "The film's valence edge less the substrate's.", "conduction_offset_eV": "The film's conduction edge less the substrate's.", "work_of_separation_J_per_m2": "The energy to part the interface into two relaxed slabs, with the film still strained.", "shortest_distance_across_A": "The shortest distance between an atom of the substrate and one of the film.", "interface_dipole_eV": "How far joining raises the film's levels against the substrate's, from where a common vacuum level puts them."}, "search": ["the learned potential PET-MAD, with D3's dispersion, relaxed 32 placings, and has a work of separation of 0.52 J/m² for this one", "SiO₂ ends, before relaxing and in one cell of its face, in O, SiO at 0.9 Å, SiO₂ at 1.3 Å, SiO at 1.7 Å", "P₂O₅ ends, before relaxing and in one cell of its face, in O, P at 1.4 Å, O₃ at 1.7 Å, PO at 2.6 Å"], "other_endings": [], "bonding": "shortest distance across 1.57 Å (P–O, the film's atom first); contacts within 1.17 times their covalent radii and 0.7 Å of both atoms' shortest: P–O 1.5 per nm² at 1.57 Å, O–Si 3.0 per nm² at 1.66–1.86 Å", "structure": {"cell_A": [[4.874, 0.0, 0.0], [0.0, 13.681, 0.0], [0.0, 0.0, 51.84]], "symbols": "O Si O O Si O O Si O O Si O O Si O O Si O O Si O O Si O O Si O O Si O O Si O O Si O O Si O O Si O O Si O O Si O O Si O O Si O O Si O O Si O O Si O O Si O O Si O O Si O O Si O O Si O O Si O O Si O O Si O O Si O O Si O O Si O O Si O O Si O O Si O O Si O O P O O O O P P O O O O P O O P O O O O P P O O O O P O O P O O O O P P O O O O P O O P O O O O P P O O O O P O O P O O O O P P O O O O P O O P O O O O P P O O O O P O O P O O O O P P O O O O P O O P O O O O P P O O O O P O", "substrate_atoms": 108, "positions_from_the_learned_potential_A": [[3.54, 5.48, 6.66], [3.81, 0.56, 8.63], [1.81, 3.47, 7.46], [4.76, 1.62, 7.93], [2.73, 4.82, 7.78], [2.3, 0.99, 8.48], [1.65, 5.86, 8.57], [1.31, 2.27, 8.35], [3.58, 4.31, 9.13], [1.1, 2.71, 9.91], [3.59, 4.7, 10.67], [4.15, 0.84, 10.58], [4.59, 5.97, 10.95], [0.17, 2.24, 11.1], [2.18, 5.14, 11.3], [4.02, 3.39, 11.53], [1.16, 6.33, 11.52], [1.11, 1.92, 12.36], [1.11, 6.65, 13.1], [1.13, 2.18, 13.95], [4.11, 5.11, 14.1], [2.09, 3.44, 14.27], [0.17, 6.4, 14.39], [4.53, 2.52, 14.5], [1.67, 0.85, 14.67], [3.57, 3.78, 14.82], [1.11, 6.16, 15.68], [3.54, 4.04, 16.42], [1.13, 6.42, 17.27], [1.67, 2.51, 17.42], [4.53, 0.84, 17.59], [2.61, 3.8, 17.71], [4.53, 6.76, 17.82], [1.67, 5.08, 18.0], [1.13, 1.18, 18.14], [3.54, 3.55, 19.0], [1.11, 1.44, 19.74], [3.56, 3.84, 20.59], [1.65, 6.78, 20.75], [4.52, 5.11, 20.88], [0.22, 1.24, 21.08], [2.08, 4.18, 21.13], [4.13, 2.52, 21.31], [1.11, 5.43, 21.45], [1.18, 1.12, 22.37], [1.02, 5.61, 23.07], [1.13, 1.19, 24.0], [3.85, 4.09, 23.82], [2.06, 2.39, 24.61], [4.79, 5.36, 24.2], [4.5, 1.55, 24.45], [3.95, 6.66, 24.6], [3.59, 2.83, 24.8], [0.7, 4.85, 25.58], [1.11, 12.32, 6.66], [1.37, 7.4, 8.63], [4.25, 10.31, 7.46], [2.32, 8.46, 7.93], [0.29, 11.66, 7.78], [4.74, 7.83, 8.48], [4.08, 12.7, 8.57], [3.75, 9.11, 8.35], [1.14, 11.15, 9.13], [3.54, 9.55, 9.91], [1.16, 11.54, 10.67], [1.71, 7.68, 10.58], [2.15, 12.81, 10.95], [2.61, 9.08, 11.1], [4.62, 11.98, 11.3], [1.58, 10.23, 11.53], [3.6, 13.17, 11.52], [3.54, 8.76, 12.36], [3.54, 13.49, 13.1], [3.57, 9.02, 13.95], [1.67, 11.96, 14.1], [4.53, 10.28, 14.27], [2.61, 13.24, 14.39], [2.09, 9.36, 14.5], [4.11, 7.69, 14.67], [1.13, 10.62, 14.82], [3.54, 13.0, 15.68], [1.11, 10.88, 16.42], [3.57, 13.26, 17.27], [4.11, 9.35, 17.42], [2.09, 7.68, 17.59], [0.17, 10.64, 17.71], [2.09, 13.6, 17.82], [4.11, 11.92, 18.0], [3.57, 8.02, 18.14], [1.11, 10.39, 19.0], [3.54, 8.28, 19.74], [1.13, 10.7, 20.6], [4.16, 13.63, 20.83], [2.08, 11.99, 20.83], [2.6, 8.06, 21.04], [4.49, 11.02, 21.03], [1.68, 9.36, 21.29], [3.55, 12.27, 21.44], [3.49, 7.79, 22.33], [3.45, 12.47, 23.05], [3.59, 8.1, 23.93], [1.14, 11.13, 23.4], [4.72, 9.17, 24.15], [2.26, 12.09, 24.08], [2.17, 8.6, 24.53], [1.62, 13.48, 24.63], [1.24, 9.94, 24.58], [2.53, 11.02, 25.25], [2.76, 9.61, 45.18], [2.77, 8.92, 43.92], [4.0, 7.95, 43.67], [1.55, 7.93, 43.66], [2.77, 5.4, 43.35], [2.77, 9.78, 42.58], [0.33, 7.91, 42.66], [2.77, 4.48, 42.24], [0.33, 6.4, 42.24], [0.33, 8.9, 41.6], [3.99, 4.53, 41.24], [1.55, 4.53, 41.24], [0.33, 5.48, 40.96], [2.77, 7.25, 40.67], [0.33, 6.07, 39.63], [2.77, 7.8, 39.32], [3.99, 8.74, 39.0], [1.55, 8.74, 39.01], [2.77, 4.32, 38.74], [2.77, 6.83, 38.1], [0.33, 8.73, 38.01], [2.77, 5.31, 37.69], [0.34, 3.41, 37.61], [0.33, 7.74, 36.96], [3.99, 5.32, 36.7], [1.55, 5.32, 36.7], [0.33, 4.38, 36.39], [2.77, 9.5, 36.1], [0.34, 3.83, 35.04], [2.77, 8.96, 34.75], [3.99, 8.02, 34.43], [1.56, 8.02, 34.43], [2.77, 5.61, 34.17], [2.77, 9.94, 33.53], [0.33, 8.03, 33.44], [2.77, 4.61, 33.12], [0.33, 6.51, 33.03], [0.33, 9.03, 32.39], [3.99, 4.6, 32.13], [1.55, 4.6, 32.13], [0.34, 5.53, 31.81], [2.75, 7.22, 31.57], [0.34, 6.09, 30.47], [2.73, 7.78, 30.23], [3.93, 8.77, 29.97], [1.52, 8.77, 29.97], [2.8, 4.38, 29.49], [2.72, 6.9, 28.96], [0.29, 8.81, 29.0], [2.63, 5.38, 28.47], [0.45, 3.45, 28.2], [0.28, 7.97, 27.83], [3.85, 5.48, 27.44], [1.35, 5.44, 27.63], [0.08, 4.45, 26.97], [3.91, 3.33, 26.34], [2.76, 2.77, 45.18], [2.77, 2.08, 43.92], [4.0, 1.11, 43.67], [1.55, 1.09, 43.66], [2.77, 12.24, 43.35], [2.77, 2.94, 42.58], [0.33, 1.07, 42.66], [2.77, 11.32, 42.24], [0.33, 13.24, 42.24], [0.33, 2.06, 41.6], [3.99, 11.37, 41.24], [1.55, 11.37, 41.24], [0.33, 12.32, 40.96], [2.77, 0.41, 40.67], [0.33, 12.91, 39.63], [2.77, 0.96, 39.32], [3.99, 1.9, 39.0], [1.55, 1.9, 39.01], [2.77, 11.16, 38.74], [2.77, 13.67, 38.1], [0.33, 1.89, 38.01], [2.77, 12.15, 37.69], [0.34, 10.25, 37.61], [0.33, 0.9, 36.96], [3.99, 12.16, 36.7], [1.55, 12.16, 36.7], [0.33, 11.22, 36.39], [2.77, 2.66, 36.1], [0.34, 10.67, 35.04], [2.77, 2.12, 34.75], [3.99, 1.18, 34.43], [1.56, 1.18, 34.43], [2.77, 12.45, 34.17], [2.77, 3.1, 33.53], [0.33, 1.19, 33.44], [2.77, 11.46, 33.12], [0.33, 13.35, 33.03], [0.33, 2.19, 32.39], [3.99, 11.44, 32.13], [1.55, 11.44, 32.13], [0.34, 12.38, 31.81], [2.8, 0.52, 31.39], [0.36, 12.91, 30.45], [2.79, 1.06, 30.04], [4.0, 1.98, 29.68], [1.54, 1.94, 29.71], [2.78, 11.26, 29.56], [2.81, 0.06, 28.81], [0.35, 1.96, 28.66], [2.76, 12.23, 28.49], [0.3, 10.38, 28.69], [0.35, 0.94, 27.64], [3.95, 12.11, 27.43], [1.52, 12.17, 27.52], [0.33, 11.18, 27.36], [0.37, 10.35, 26.16]], "relaxed_positions_A": [[3.54, 5.48, 6.66], [3.81, 0.56, 8.63], [1.81, 3.47, 7.46], [4.76, 1.62, 7.93], [2.73, 4.82, 7.78], [2.3, 0.99, 8.48], [1.65, 5.86, 8.57], [1.31, 2.27, 8.35], [3.58, 4.31, 9.13], [1.1, 2.71, 9.91], [3.59, 4.7, 10.67], [4.15, 0.84, 10.58], [4.59, 5.97, 10.95], [0.17, 2.24, 11.1], [2.18, 5.14, 11.3], [4.02, 3.39, 11.53], [1.16, 6.33, 11.52], [1.11, 1.92, 12.36], [1.11, 6.65, 13.1], [1.13, 2.18, 13.95], [4.11, 5.11, 14.1], [2.09, 3.44, 14.27], [0.17, 6.4, 14.39], [4.53, 2.52, 14.5], [1.67, 0.85, 14.67], [3.57, 3.78, 14.82], [1.11, 6.16, 15.68], [3.54, 4.04, 16.42], [1.13, 6.42, 17.27], [1.67, 2.51, 17.42], [4.53, 0.84, 17.59], [2.61, 3.8, 17.71], [4.53, 6.76, 17.82], [1.67, 5.08, 18.0], [1.13, 1.18, 18.14], [3.54, 3.55, 19.0], [1.11, 1.44, 19.74], [3.56, 3.83, 20.59], [1.64, 6.77, 20.75], [4.51, 5.1, 20.89], [0.22, 1.24, 21.07], [2.08, 4.17, 21.13], [4.13, 2.51, 21.32], [1.11, 5.43, 21.44], [1.18, 1.1, 22.38], [1.04, 5.62, 23.06], [1.12, 1.19, 24.0], [3.86, 4.09, 23.81], [2.04, 2.39, 24.62], [4.8, 5.36, 24.19], [4.49, 1.55, 24.46], [3.95, 6.65, 24.59], [3.57, 2.83, 24.79], [0.69, 4.85, 25.58], [1.11, 12.32, 6.66], [1.37, 7.4, 8.63], [4.25, 10.31, 7.46], [2.32, 8.46, 7.93], [0.29, 11.66, 7.78], [4.74, 7.83, 8.48], [4.08, 12.7, 8.57], [3.75, 9.11, 8.35], [1.14, 11.15, 9.13], [3.54, 9.55, 9.91], [1.16, 11.54, 10.67], [1.71, 7.68, 10.58], [2.15, 12.81, 10.95], [2.61, 9.08, 11.1], [4.62, 11.98, 11.3], [1.58, 10.23, 11.53], [3.6, 13.17, 11.52], [3.54, 8.76, 12.36], [3.54, 13.49, 13.1], [3.57, 9.02, 13.95], [1.67, 11.96, 14.1], [4.53, 10.28, 14.27], [2.61, 13.24, 14.39], [2.09, 9.36, 14.5], [4.11, 7.69, 14.67], [1.13, 10.62, 14.82], [3.54, 13.0, 15.68], [1.11, 10.88, 16.42], [3.57, 13.26, 17.27], [4.11, 9.35, 17.42], [2.09, 7.68, 17.59], [0.17, 10.64, 17.71], [2.09, 13.6, 17.82], [4.11, 11.92, 18.0], [3.57, 8.02, 18.14], [1.11, 10.39, 19.0], [3.54, 8.28, 19.74], [1.12, 10.69, 20.59], [4.16, 13.62, 20.84], [2.08, 11.98, 20.84], [2.6, 8.06, 21.02], [4.48, 11.01, 21.05], [1.68, 9.36, 21.29], [3.55, 12.26, 21.44], [3.49, 7.78, 22.33], [3.44, 12.47, 23.05], [3.59, 8.1, 23.92], [1.13, 11.12, 23.39], [4.73, 9.16, 24.15], [2.25, 12.09, 24.08], [2.19, 8.59, 24.53], [1.61, 13.48, 24.64], [1.24, 9.93, 24.58], [2.53, 11.01, 25.24], [2.75, 9.63, 45.15], [2.76, 8.94, 43.89], [3.99, 7.97, 43.64], [1.55, 7.96, 43.63], [2.76, 5.42, 43.32], [2.76, 9.81, 42.55], [0.33, 7.94, 42.63], [2.76, 4.5, 42.21], [0.32, 6.42, 42.21], [0.32, 8.93, 41.57], [3.98, 4.55, 41.21], [1.54, 4.56, 41.21], [0.32, 5.5, 40.93], [2.76, 7.28, 40.64], [0.32, 6.09, 39.6], [2.76, 7.82, 39.29], [3.98, 8.76, 38.97], [1.55, 8.76, 38.97], [2.77, 4.34, 38.71], [2.77, 6.85, 38.07], [0.33, 8.75, 37.98], [2.76, 5.33, 37.66], [0.33, 3.43, 37.58], [0.33, 7.76, 36.93], [3.98, 5.34, 36.67], [1.55, 5.34, 36.67], [0.33, 4.41, 36.36], [2.76, 9.52, 36.07], [0.33, 3.86, 35.01], [2.76, 8.98, 34.72], [3.98, 8.05, 34.4], [1.55, 8.05, 34.4], [2.76, 5.63, 34.14], [2.76, 9.96, 33.5], [0.33, 8.06, 33.41], [2.76, 4.64, 33.09], [0.33, 6.54, 33.0], [0.33, 9.05, 32.36], [3.99, 4.63, 32.1], [1.54, 4.63, 32.1], [0.33, 5.56, 31.78], [2.74, 7.25, 31.57], [0.32, 6.12, 30.43], [2.73, 7.8, 30.22], [3.94, 8.77, 29.96], [1.51, 8.78, 29.97], [2.8, 4.39, 29.49], [2.72, 6.9, 28.96], [0.29, 8.81, 28.99], [2.61, 5.39, 28.46], [0.47, 3.45, 28.17], [0.29, 7.98, 27.81], [3.83, 5.48, 27.43], [1.34, 5.45, 27.63], [0.06, 4.46, 26.96], [3.89, 3.35, 26.33], [2.75, 2.79, 45.15], [2.76, 2.1, 43.89], [3.99, 1.13, 43.64], [1.55, 1.12, 43.63], [2.76, 12.26, 43.32], [2.76, 2.96, 42.55], [0.33, 1.1, 42.63], [2.76, 11.34, 42.21], [0.32, 13.26, 42.21], [0.32, 2.09, 41.57], [3.98, 11.39, 41.21], [1.54, 11.4, 41.21], [0.32, 12.34, 40.93], [2.76, 0.44, 40.64], [0.32, 12.93, 39.6], [2.76, 0.98, 39.29], [3.98, 1.92, 38.97], [1.55, 1.92, 38.97], [2.77, 11.18, 38.71], [2.77, 13.69, 38.07], [0.33, 1.91, 37.98], [2.76, 12.17, 37.66], [0.33, 10.27, 37.58], [0.33, 0.92, 36.93], [3.98, 12.18, 36.67], [1.55, 12.18, 36.67], [0.33, 11.25, 36.36], [2.76, 2.68, 36.07], [0.33, 10.7, 35.01], [2.76, 2.14, 34.72], [3.98, 1.21, 34.4], [1.55, 1.21, 34.4], [2.76, 12.47, 34.14], [2.76, 3.12, 33.5], [0.33, 1.22, 33.41], [2.76, 11.48, 33.09], [0.33, 13.38, 33.0], [0.33, 2.21, 32.36], [3.99, 11.47, 32.1], [1.54, 11.47, 32.1], [0.33, 12.41, 31.77], [2.81, 0.55, 31.38], [0.34, 12.93, 30.42], [2.79, 1.08, 30.03], [4.0, 2.01, 29.65], [1.54, 1.96, 29.69], [2.77, 11.27, 29.54], [2.81, 0.07, 28.8], [0.35, 1.97, 28.64], [2.77, 12.24, 28.47], [0.31, 10.39, 28.68], [0.35, 0.94, 27.63], [3.95, 12.12, 27.42], [1.51, 12.19, 27.51], [0.33, 11.19, 27.36], [0.36, 10.35, 26.16]], "largest_force_eV_per_A": 0.083}, "notes_on_the_results": {"warnings": ["Alone, the slab of SiO₂ has states deep in its gap, as a face that isn't fully reconstructed does. Its bare levels, the dipole and the work may therefore be far from a real surface's, and so may the line-up where the crystals hardly bond.", "The joined cell has rearranged, moving an atom of O in SiO₂ by 1.5 Å and an atom of O in P₂O₅ by 1.5 Å, and another search could end elsewhere.", "Alone, the slab of SiO₂ has rearranged, moving an atom of O by 1.9 Å, much as in the joined cell. Its bare levels are that slab's, and the work is measured against it."]}, "run_times": ["structure search with the learned potential PET-MAD and D3 (220 atoms): 823 s on 16 vCPUs (Intel Xeon).", "r²SCAN+rVV10 potentials and edges of a bulk crystal in our DFT code, 2 runs (9 to 28 atoms): 7 to 8 s each on 16 vCPUs (AMD EPYC).", "HSE06 band edges of a bulk crystal in our DFT code (9 atoms): 16 s on 16 vCPUs (AMD EPYC).", "HSE06 band edges of a bulk crystal in our DFT code (28 atoms): 6 s on 60 vCPUs (AMD EPYC).", "r²SCAN+rVV10 relaxation of a slab in our DFT code, 3 runs (108 to 220 atoms): 66 to 650 s each on 16 vCPUs (AMD EPYC).", "r²SCAN+rVV10 single point of a slab in our DFT code, 3 runs (108 to 220 atoms): 30 to 134 s each on 16 vCPUs (AMD EPYC)."]}